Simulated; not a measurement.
{"formula": "Fr2Cu2HfSe4", "space_group": "C222", "property": "orbital make-up of the electronic states", "method": {"name": "r²SCAN+rVV10, with Löwdin's projections of the states", "program": "our DFT code", "known_error": "In our tests on 61 crystals, our DFT code and VASP agreed within 0.05 eV on a centre and 1 point on a share nine times in ten, but another choice of orbitals often changes a share by 10 to 60% of itself, and typically moves a centre by 0.1 eV, or by 0.3 for an early metal's d and 0.7 for a metal's p."}, "notes": ["Our DFT code projects the states on free atoms' orbitals, made orthogonal by Löwdin's method, and our own script averages over energy, so counts and shares are approximate.", "A shell's centre is the mean energy of the middle 80% of its filled states, over all its element's atoms, and its marks are the means around their 10% and 90% points. Its count includes its share of the bonds, so a formally empty shell has one too.", "Energies are from the valence-band top, and states are counted down to −12 eV, or −17 for Hf 5d and Se 4p. A shell may have gaps between its marks, so its centre is a mean and needn't be a level. Weight in a distant band can pull a mark far out, and the centre too.", "The shares of the highest filled and the lowest empty state are means over any states that are degenerate with them. Those within 0.3 eV can differ, since a flatter band nearby can outweigh that state.", "These states are calculated without spin–orbit coupling, which would split Hf 5d and Se 4p.", "The remaining notes are on the crystal's structure and ground state.", "Nearly all the compounds of Fr from which the hull is built are copies of like elements' compounds, so a missing competing phase is likelier than usual.", "r²SCAN+rVV10 puts Cu's and Ag's filled d levels too high, so such a compound's gap is typically 0.6 to 1.1 eV too narrow, and can close."], "caution": "Some of these results are doubtful; see the notes after them.", "values": {"filled_shells": {"Cu 3d": {"electrons_per_atom": 9.8, "centre_eV": -1.52, "lower_mark_eV": -3.0, "upper_mark_eV": -0.4}, "Hf 5d": {"electrons_per_atom": 3.0, "centre_eV": null, "lower_mark_eV": null, "upper_mark_eV": -0.7}, "Se 4p": {"electrons_per_atom": 4.8, "centre_eV": -2.49, "lower_mark_eV": -4.1, "upper_mark_eV": -0.4}}, "shares_within_0.3_eV_of_the_valence_band_top_percent": {"Se 4p": 47, "Cu 3d": 45, "Hf 5d": 3, "the rest": 4}, "shares_within_0.3_eV_of_the_conduction_band_bottom_percent": {"Hf 5d": 40, "Se 4p": 9, "Cu 3d": 2, "the rest": 50}, "shares_of_the_highest_filled_state_percent": {"Se 4p": 49, "Cu 3d": 44, "Hf 5d": 5, "the rest": 2}, "shares_of_the_lowest_empty_state_percent": {"Hf 5d": 41, "Se 4p": 8, "Cu 3d": 1, "the rest": 50}}, "structure": {"cell": {"a": 5.932, "b": 14.67, "c": 5.935}, "sites": [["Fr", "4k", 0.25, 0.25, 0.2579], ["Cu", "2a", 0, 0, 0], ["Cu", "2c", 0.5, 0, 0.5], ["Hf", "2b", 0, 0.5, 0], ["Se", "8l", 0.2511, 0.4071, 0.7499]], "relaxed_in": "r²SCAN+rVV10", "starting_structure": "a guess, made by putting other elements into another crystal's structure, with its cell estimated from like compounds, by learned potentials and a fit to DFT's volumes"}, "ground_state": {"method": "r²SCAN+rVV10", "program": "our DFT code", "energy_above_hull_meV_per_atom": 3, "magnetic_order": "none"}, "notes_on_the_results": {"notes": ["Part of Hf 5d lies far down, among the s bands, which pull its lower mark down to −9.3 eV, and can pull its centre too, which comes out at −2.74 eV, so neither is given as a value.", "The rest of the states lies in shells that aren't named, such as most elements' outer s, or in no orbital, as between the atoms. At the conduction-band bottom it is so large that the named shells are a poor description. Most metals' empty p shells aren't projected on, so their neighbours' counts and shares take in part of that weight."]}, "run_times": {"this_property": ["Our DFT code, r²SCAN+rVV10 single point with density of states (9 atoms, 5×5×5 k-mesh, 10×10×10 k-mesh for the density of states): 76 s on 16 vCPUs (Intel Xeon)."]}}